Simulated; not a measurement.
{"series": "Substitutional Re at the 1/2⟨110⟩ edge dislocation in fcc elements", "what_changes": "the host", "about": "These values are gathered from the members' own records, and the series may have further members that aren't given here. A pair of members is compared in the methods that have both. The methods disagree on it if two put it in opposite orders, each by more than any stated margin, and it's otherwise too close to tell if one is within that margin. Signs are counted likewise. A percentage is null where the mean size is within the margin. Agreement between methods doesn't show that they're right.", "quantities": [{"quantity": "the binding energy at the best place found, in eV (positive for attraction)", "methods_and_checks": ["Plane-wave PAW DFT, on periodic arrays of dislocations 1 to 4 nm apart. PBEsol relaxed the structures, or RPBE those of Fe, Co and Ni, and the other methods are single points. This kind of calculation narrowly missed its check against measurements. r²SCAN gave 9 of 13 bindings within a factor of 1.5 (median error 18%), while H in Al, N in Fe, O in Ta and Ag in Al were 36 to 70% too weak. Differences between like cases had 13 of 16 signs right, but a median error of 53%, where 50% was allowed. That covers only the hosts Al, Fe, Ni, Cu, Ag, Ta and W."], "members": [{"member": "Al", "PBEsol": 0.07, "r²SCAN": 0.03, "RPBE": 0.07}, {"member": "Ni", "RPBE": 0.2}, {"member": "Cu", "PBEsol": 0.11, "r²SCAN": 0.11, "RPBE": 0.02}, {"member": "Rh", "PBEsol": 0.16, "r²SCAN": 0.15, "RPBE": 0.11}, {"member": "Pd", "note": "Its record lists doubts.", "PBEsol": -0.03, "RPBE": 0.04}, {"member": "Ag", "note": "Its record lists doubts.", "PBEsol": 0.01, "r²SCAN": -0.03, "RPBE": -0.03}, {"member": "Ir"}, {"member": "Pt", "note": "Its record lists doubts.", "PBEsol": -0.12, "r²SCAN": -0.15, "RPBE": -0.11}, {"member": "Au", "note": "Its record lists doubts.", "PBEsol": -0.02, "r²SCAN": -0.04, "RPBE": -0.02}]}]}